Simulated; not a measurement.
{"property": "how strain changes a point defect's energies", "host": "polar orthorhombic HfO2", "formula": "HfO2", "defect": "a vacancy of O paired with an interstitial H", "symbol": "v_O–H_i", "method": "Plane-wave PAW DFT, in a supercell of 144 sites with one k-point away from Γ, Gaussian smearing of 0.01 eV and no symmetry, at 0 K and without vibrations, dispersion or spin–orbit coupling. Each charge starts from its own lowest site, structure and spin, which a search of many sites, rebonded shapes and random moves had found in r²SCAN and HSE06, without strain and with an older build. HSE06 relaxed the atoms to 0.005 eV/Å without strain, and to 0.01 at each strain of the series. DD-r²SCAN and r²SCAN each moved the atoms again, without strain. Each method has its own lattice and elastic constants, and its cutoff's middle is 510 eV in HSE06, 570 eV in DD-r²SCAN and 570 eV in r²SCAN. DD-r²SCAN is a dielectric-dependent global hybrid on r²SCAN, whose 21.2% of exact exchange is the inverse of r²SCAN's optical permittivity. Each relaxed cell was searched for lower electronic states. A strained one starts from the unstrained structure and magnetic order, so another form may come lower under strain. Dipoles come from the stress less the perfect supercell's, averaged over the defect's own symmetry. Charged formation energies have Kumagai and Oba's correction, with r²SCAN's static permittivity and its slope in the strain. Their dipoles take the band edge's own slope, in place of the program's estimated offset.", "known_error": "Against measurements, and as a share of their mean size, HSE06 missed the volumes of 12 dopants in Si, Ge, GaAs and diamond by 20% on average, the pressure shifts of 16 levels in Si, Ge, GaAs and InP by 19%, and the traceless dipoles of 6 defects in Si and diamond by 26%, with every clear sign right. Most of those levels' shifts are largely the band's own. No other host was checked, and so no oxide or nitride.", "definitions": "Strain and stress are positive in tension. The conventional cell's a lies along x and its b in the plane of x and y, and tensors are listed as xx, yy, zz, yz, xz and xy. The elastic dipole is minus the formation energy's slope in the strain, with the atoms' chemical potentials fixed. The relaxation volume is that energy's slope in the pressure, where 1 Å³ is 6.24 meV/GPa. It's the crystal's change of volume at a fixed number of sites. An atom's listed neighbours are only its nearest, and may leave out bonds that are over about a tenth longer. So these volumes and the series leave out the new site that a vacancy's atom may take elsewhere, which its formation volume and enthalpy would include. A charged defect's values depend on where its electrons go, and have the Fermi level tied to the valence band's top unless they name the conduction band. Where a strain splits either edge, dipoles and slopes take its mean, while the series takes the highest valence state and the lowest conduction one. Under biaxial strain the crystal is a film on the named plane with a free face, and under uniaxial stress a bar along the named direction with free sides, both by linear elasticity. The values hold only for the printed form and its copies under the host's symmetry. Any form on an unlike site or along an unlike bond wasn't strained, though it can lie close in energy and have slopes of the other sign.", "notes": ["By the search it can also take the charge +1 and +3, at which it wasn't strained."], "host_crystal": {"space_group": "Pca2_1", "a_b_c_Å": {"HSE06": [5.245, 5.034, 5.061], "DD-r²SCAN": [5.226, 5.017, 5.043], "r²SCAN": [5.246, 5.03, 5.059]}, "volume_per_atom_Å3": {"HSE06": 11.14, "DD-r²SCAN": 11.02, "r²SCAN": 11.12}, "bulk_modulus_GPa": {"HSE06": 222, "DD-r²SCAN": 235, "r²SCAN": 223}, "elastic_constants_in_HSE06_GPa": {"C11": 384, "C12": 146, "C13": 108, "C22": 425, "C23": 134, "C33": 416, "C44": 100, "C55": 93, "C66": 137}, "band_gap_eV": {"HSE06": 6.09, "DD-r²SCAN": 6.9, "r²SCAN": 4.94}, "gap_under_pressure_meV_per_GPa": {"HSE06": 8.8, "DD-r²SCAN": 11.3, "r²SCAN": 11.1}, "dipole_to_add_per_unit_charge_for_the_conduction_band_in_HSE06_eV": [-0.1, 2.9, 3.4, 0.0, 0.0, 0.0]}, "states": [{"charge": -1, "net_spin_μB": 0, "structure_in_HSE06": {"point_group_within_0.1_Å": "1", "in_words": "One H lies between the sites, with 3 Hf at 1.95 to 2.08 Å and 3 O at 2.19 to 2.28 Å. A site of O, which in the perfect crystal has 4 neighbours at a mean 2.18 Å, is empty, with 4 Hf at 2.01 to 2.24 Å from its middle. The host's other largest moves are O by 0.34 Å.", "nearest_atoms_Å": ["H 0.37 0.52 -0.35", "Hf -1.50 0.83 -0.83", "Hf 0.66 0.77 1.56", "Hf 0.96 -1.42 -0.85", "O 0.04 2.05 -1.88", "O 2.31 -0.20 0.39", "Hf -1.96 -1.49 1.59", "O -0.56 -0.53 -2.15"]}, "Bader_charges_and_volumes_in_HSE06": "H -0.73 e and 6.0 Å³; the perfect host's Hf +2.78 e and 9.7 Å³; the perfect host's O -1.39 e and 11.9 Å³", "elastic_dipole_eV": {"HSE06": [-0.7, 2.9, 2.4, -1.0, 0.0, 1.0], "DD-r²SCAN": [-0.5, 3.3, 2.7, -1.0, 0.0, 1.0], "r²SCAN": [-0.4, 3.0, 2.4, -1.0, 0.0, 1.0]}, "relaxation_volume_Å3": {"HSE06": 1.0, "DD-r²SCAN": 1.2, "r²SCAN": 1.1}, "relaxation_volume_with_the_Fermi_level_at_the_conduction_band_Å3": {"HSE06": -0.4, "DD-r²SCAN": -0.6, "r²SCAN": -0.6}, "slopes_of_the_formation_energy": {"meV_per_%_of_biaxial_strain": {"(0 0 1)": {"HSE06": -8, "DD-r²SCAN": -12, "r²SCAN": -11}}, "meV_per_%_of_strain_under_uniaxial_stress": {"[1 0 0]": {"HSE06": 20, "DD-r²SCAN": 20, "r²SCAN": 17}}}}, {"charge": -3, "net_spin_μB": 0, "structure_in_HSE06": {"point_group_within_0.1_Å": "1", "in_words": "One H lies between the sites, with 2 Hf at 1.88 to 1.94 Å, 2 O at 2.12 to 2.24 Å and 1 Hf at 2.27 Å. A site of O, which in the perfect crystal has 3 neighbours at a mean 2.10 Å, is empty, with 1 Hf at 1.77 Å and 2 Hf at 1.95 to 2.07 Å from its middle. The host's other largest moves are O by 0.58 Å, Hf by 0.43 Å, Hf by 0.39 Å and O by 0.37 Å.", "nearest_atoms_Å": ["H -0.14 0.52 -0.53", "Hf -0.20 -1.30 -1.02", "Hf -0.66 1.11 1.24", "Hf 1.82 -1.50 1.23", "O 0.91 2.27 0.06", "O -1.49 -0.03 -2.23", "Hf 2.04 0.88 -1.03", "O 1.09 -0.25 -2.45"]}, "Bader_charges_and_volumes_in_HSE06": "H -0.63 e and 5.6 Å³", "elastic_dipole_eV": {"HSE06": [0.3, 13.0, 17.1, 3.2, 3.7, 3.9], "DD-r²SCAN": [0.9, 13.9, 18.4, 3.4, 3.7, 4.0], "r²SCAN": [1.0, 13.4, 17.6, 3.1, 4.0, 3.7]}, "relaxation_volume_Å3": {"HSE06": 7.0, "DD-r²SCAN": 7.4, "r²SCAN": 7.5}, "relaxation_volume_with_the_Fermi_level_at_the_conduction_band_Å3": {"HSE06": 2.8, "DD-r²SCAN": 2.0, "r²SCAN": 2.2}, "slopes_of_the_formation_energy": {"meV_per_%_of_biaxial_strain": {"(0 0 1)": {"HSE06": -33, "DD-r²SCAN": -38, "r²SCAN": -39}}, "meV_per_%_of_strain_under_uniaxial_stress": {"[1 0 0]": {"HSE06": 63, "DD-r²SCAN": 66, "r²SCAN": 61}}}}], "levels": [{"transition": "(-1/-3)", "notes": ["These charges' lowest forms are different centres, on unlike sites. So this level and its shifts hold only if the defect can move from one to the other."], "above_the_valence_band_eV": {"HSE06": 5.52, "DD-r²SCAN": 6.01, "r²SCAN": 4.72}, "growth_of_its_distance_from_the_valence_band_meV_per_GPa": {"HSE06": 19, "DD-r²SCAN": 20, "r²SCAN": 20}, "growth_of_its_distance_from_the_conduction_band_meV_per_GPa": {"HSE06": -10, "DD-r²SCAN": -8, "r²SCAN": -9}}], "agreement_of_the_methods": "Each of the defect's volumes and slopes has 3 methods. Of the 9 that aren't close to zero, they agree on every sign, and their range is a median 14% of the largest size. They agree on the order of the charges' volumes.", "series_in_HSE06": {"hydrostatic_pressure": {"volume_change_%": [-1.5, 0.0, 1.5], "pressure_GPa": [3.48, 0.0, -3.15], "band_gap_eV": [6.121, 6.085, 6.062], "charge_-1": {"change_in_formation_energy_meV": [20, 0, -20], "mean_distance_from_H_to_its_3_nearest_Hf_Å": [1.985, 1.994, 2.004], "mean_distance_from_an_empty_site_of_O_to_its_neighbours_Å": [2.088, 2.1, 2.113]}, "charge_-3": {"change_in_formation_energy_meV": [144, 0, -133], "mean_distance_from_H_to_its_2_nearest_Hf_Å": [1.903, 1.91, 1.917], "mean_distance_from_an_empty_site_of_O_to_its_neighbours_Å": [1.921, 1.929, 1.937]}, "(-1/-3)_between_different_centres_above_the_valence_band_eV": [5.584, 5.522, 5.465]}, "biaxial_strain_on_(0 0 1)": {"strain_%": [-2.0, -1.0, 0.0, 1.0, 2.0], "stress_GPa": [-10.51, -5.04, 0.0, 4.52, 8.34], "volume_change_per_unit_strain": 1.42, "band_gap_eV": [6.093, 6.098, 6.085, 6.081, 6.102], "rise_of_the_valence_top_beyond_its_mean_slope_meV": [17, -2, 0, -3, -18], "charge_-1": {"change_in_formation_energy_meV": [-37, 1, 0, -12, -30], "mean_distance_from_H_to_its_3_nearest_Hf_Å": [1.98, 1.987, 1.994, 2.004, 2.013], "mean_distance_from_an_empty_site_of_O_to_its_neighbours_Å": [2.076, 2.088, 2.1, 2.113, 2.123]}, "charge_-3": {"change_in_formation_energy_meV": [-79, 12, 0, -35, -78], "mean_distance_from_H_to_its_2_nearest_Hf_Å": [1.914, 1.911, 1.91, 1.909, 1.91], "mean_distance_from_an_empty_site_of_O_to_its_neighbours_Å": [1.917, 1.922, 1.929, 1.936, 1.942]}, "(-1/-3)_between_different_centres_above_the_valence_band_eV": [5.501, 5.527, 5.522, 5.51, 5.497]}, "uniaxial_stress_along_[1 0 0]": {"strain_%": [-1.0, 0.0, 1.0], "stress_GPa": [-3.36, 0.0, 3.11], "volume_change_per_unit_strain": 0.54, "band_gap_eV": [6.071, 6.085, 6.102], "charge_-1": {"change_in_formation_energy_meV": [-24, 0, 16], "mean_distance_from_H_to_its_3_nearest_Hf_Å": [1.993, 1.994, 1.995], "mean_distance_from_an_empty_site_of_O_to_its_neighbours_Å": [2.095, 2.1, 2.106]}, "charge_-3": {"change_in_formation_energy_meV": [-77, 0, 57], "mean_distance_from_H_to_its_2_nearest_Hf_Å": [1.919, 1.91, 1.898], "mean_distance_from_an_empty_site_of_O_to_its_neighbours_Å": [1.928, 1.929, 1.928]}, "(-1/-3)_between_different_centres_above_the_valence_band_eV": [5.495, 5.522, 5.542]}}, "run_times": ["HSE06 relaxation and search for lower states of the perfect supercell, in the DFT code (144 atoms): 43 s on one H200.", "HSE06 relaxation and search for lower states, in the DFT code, 2 runs (144 atoms): 41 to 51 s each on one H200.", "HSE06 relaxations and searches for lower states under strain of the perfect supercell, in the DFT code, 3 runs (144 atoms): 71 to 142 s each on one H200.", "HSE06 relaxations and searches for lower states under strain, in the DFT code, 2 runs (144 atoms): 288 to 349 s each on one H200.", "DD-r²SCAN relaxation and search for lower states of the perfect supercell, in the DFT code (144 atoms): 57 s on one H100.", "DD-r²SCAN relaxation and search for lower states, in the DFT code, 2 runs (144 atoms): 65 to 66 s each on one H200.", "r²SCAN relaxation and search for lower states of the perfect supercell, in the DFT code (144 atoms): 171 s on 16 vCPUs (AMD EPYC).", "r²SCAN relaxation and search for lower states, in the DFT code, 2 runs (144 atoms): 410 to 445 s each on 16 vCPUs (AMD EPYC)."]}